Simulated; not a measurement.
{"property": "how strain changes a point defect's energies", "host": "wurtzite GaN", "formula": "GaN", "defect": "Pt on a site of Ga", "symbol": "Pt_Ga", "method": "Plane-wave PAW DFT, in a supercell of 300 sites with one k-point at Γ, Gaussian smearing of 0.01 eV and no symmetry, at 0 K and without vibrations, dispersion or spin–orbit coupling. Each charge starts from its own lowest site, structure and spin, which a search of many sites, rebonded shapes and random moves had found in r²SCAN and HSE06, without strain. HSE06 relaxed the atoms to 0.005 eV/Å without strain, and to 0.01 at each strain of the series. DD-r²SCAN and r²SCAN each moved the atoms again, without strain. Each method has its own lattice and elastic constants, and its cutoff's middle is 510 eV in HSE06, 570 eV in DD-r²SCAN and 570 eV in r²SCAN. DD-r²SCAN is a dielectric-dependent global hybrid on r²SCAN, whose 18.4% of exact exchange is the inverse of r²SCAN's optical permittivity. G₀W₀ gives only the slope of the host's gap, on r²SCAN's orbitals and lattice and among 6×6×2 k-points, and warned that its gap or screening isn't converged. Each relaxed cell was searched for lower electronic states, with an open shell's net spin held. A strained one starts from the unstrained structure and magnetic order, so another form may come lower under strain. Dipoles come from the stress less the perfect supercell's, averaged over the defect's own symmetry. Charged formation energies have Kumagai and Oba's correction, with r²SCAN's static permittivity and its slope in the strain. Their dipoles take the band edge's own slope, in place of the program's estimated offset.", "known_error": "Against measurements, and as a share of their mean size, HSE06 missed the volumes of 12 dopants in Si, Ge, GaAs and diamond by 20% on average, the pressure shifts of 16 levels in Si, Ge, GaAs and InP by 19%, and the traceless dipoles of 6 defects in Si and diamond by 26%, with every clear sign right. Most of those levels' shifts are largely the band's own. No other host was checked, and so no oxide or nitride.", "definitions": "Strain and stress are positive in tension. The conventional cell's a lies along x and its b in the plane of x and y, and tensors are listed as xx, yy, zz, yz, xz and xy. The elastic dipole is minus the formation energy's slope in the strain, with the atoms' chemical potentials fixed. The relaxation volume is that energy's slope in the pressure, where 1 Å³ is 6.24 meV/GPa. It's the crystal's change of volume at a fixed number of sites. An atom's listed neighbours are only its nearest, and may leave out bonds that are over about a tenth longer. A charged defect's values depend on where its electrons go, and have the Fermi level tied to the valence band's top unless they name the conduction band. Where a strain splits either edge, dipoles and slopes take its mean, while the series takes the highest valence state and the lowest conduction one. Under biaxial strain the crystal is a film on the named plane with a free face, and under uniaxial stress a bar along the named direction with free sides, both by linear elasticity. Slopes are for the printed orientation under each equivalent plane or direction. The series takes at each sign the one that lowers the energy most, as if the defect could turn. Each charge is oriented and turned by itself, so the difference of two charges' printed slopes needn't be a level's. The values hold only for the printed form and its copies under the host's symmetry. Any form on an unlike site or along an unlike bond (basal instead of along c, or the reverse) wasn't strained, though it can lie close in energy and have slopes of the other sign.", "notes": ["By the search it can also take the charge -2 and +2, at which it wasn't strained."], "host_crystal": {"space_group": "P6_3mc", "a_b_c_Å": {"HSE06": [3.185, 3.185, 5.178], "DD-r²SCAN": [3.171, 3.171, 5.157], "r²SCAN": [3.184, 3.184, 5.184]}, "volume_per_atom_Å3": {"HSE06": 11.37, "DD-r²SCAN": 11.23, "r²SCAN": 11.38}, "bulk_modulus_GPa": {"HSE06": 199, "DD-r²SCAN": 209, "r²SCAN": 196}, "elastic_constants_in_HSE06_GPa": {"C11": 368, "C12": 134, "C13": 96, "C33": 402, "C44": 101, "C66": 117}, "band_gap_eV": {"HSE06": 3.22, "DD-r²SCAN": 3.81, "r²SCAN": 2.37}, "gap_under_pressure_meV_per_GPa": {"HSE06": 38.6, "DD-r²SCAN": 37.6, "r²SCAN": 35.7, "G₀W₀": 46.2}, "dipole_to_add_per_unit_charge_for_the_conduction_band_in_HSE06_eV": [5.9, 5.9, 11.2, 0.0, 0.0, 0.0]}, "states": [{"charge": 1, "net_spin_μB": 2, "structure_in_HSE06": {"point_group_within_0.04_Å": "m", "in_words": "One Pt has 4 N at 1.99 to 2.10 Å, and lies on a site of Ga, which in the perfect crystal has 4 neighbours at a mean 1.95 Å. The largest moments, in μB, are 0.90 on Pt, 0.29 on N, 0.22 on N and 0.22 on N.", "nearest_atoms_Å": ["Pt 0.00 0.00 0.00", "N 0.00 0.02 1.99", "N 1.72 -0.91 -0.57", "N -1.72 -0.91 -0.57", "N 0.00 2.01 -0.61"]}, "Bader_charges_and_volumes_in_HSE06": "Pt +0.92 e and 16.7 Å³; the perfect host's Ga +1.69 e and 9.1 Å³; the perfect host's N -1.69 e and 13.7 Å³", "elastic_dipole_eV": {"HSE06": [10.7, 8.6, 0.5, -1.2, 0.0, 0.0], "DD-r²SCAN": [11.5, 9.0, 0.9, -1.3, 0.0, 0.0], "r²SCAN": [11.5, 8.1, 1.9, -1.7, 0.0, 0.0]}, "relaxation_volume_Å3": {"HSE06": 5.3, "DD-r²SCAN": 5.5, "r²SCAN": 5.8}, "relaxation_volume_with_the_Fermi_level_at_the_conduction_band_Å3": {"HSE06": 11.5, "DD-r²SCAN": 11.5, "r²SCAN": 11.6}, "slopes_of_the_formation_energy": {"meV_per_%_of_biaxial_strain": {"(0 0 1)": {"HSE06": -191, "DD-r²SCAN": -200, "r²SCAN": -188}}, "meV_per_%_of_strain_under_uniaxial_stress": {"[1 0 0]": {"HSE06": -78, "DD-r²SCAN": -84, "r²SCAN": -86}, "[1 1 0], [0 1 0]": {"HSE06": -58, "DD-r²SCAN": -59, "r²SCAN": -52}}}}, {"charge": 0, "net_spin_μB": 3, "structure_in_HSE06": {"point_group_within_0.04_Å": "3m", "in_words": "One Pt has 4 N at 2.10 Å, and lies on a site of Ga, which in the perfect crystal has 4 neighbours at a mean 1.95 Å. The largest moments, in μB, are 1.54 on Pt, 0.26 on N, 0.26 on N and 0.26 on N.", "nearest_atoms_Å": ["Pt 0.00 0.00 0.00", "N 0.00 0.00 2.10", "N 1.71 -0.99 -0.70", "N 0.00 1.98 -0.70", "N -1.71 -0.99 -0.70"]}, "Bader_charges_and_volumes_in_HSE06": "Pt +0.76 e and 17.6 Å³", "elastic_dipole_eV": {"HSE06": [7.0, 7.0, 8.2, 0.0, 0.0, 0.0], "DD-r²SCAN": [7.6, 7.6, 8.8, 0.0, 0.0, 0.0], "r²SCAN": [7.1, 7.1, 8.5, 0.0, 0.0, 0.0]}, "relaxation_volume_Å3": {"HSE06": 6.0, "DD-r²SCAN": 6.1, "r²SCAN": 6.2}, "slopes_of_the_formation_energy": {"meV_per_%_of_biaxial_strain": {"(0 0 1)": {"HSE06": -101, "DD-r²SCAN": -109, "r²SCAN": -102}}, "meV_per_%_of_strain_under_uniaxial_stress": {"[1 0 0], [1 1 0], [0 1 0]": {"HSE06": -34, "DD-r²SCAN": -37, "r²SCAN": -35}}}}, {"charge": -1, "net_spin_μB": 2, "structure_in_HSE06": {"point_group_within_0.04_Å": "3m", "in_words": "One Pt has 4 N at 2.09 to 2.18 Å, and lies 0.27 Å from a site of Ga, which in the perfect crystal has 4 neighbours at a mean 1.95 Å. The host's other largest moves are N by 0.41 Å. The largest moments, in μB, are 1.13 on Pt, 0.17 on N, 0.17 on N and 0.17 on N.", "nearest_atoms_Å": ["Pt 0.00 0.00 0.00", "N 0.00 0.00 2.09", "N 1.68 -0.97 -1.00", "N 0.00 1.94 -0.99", "N -1.68 -0.97 -1.00"]}, "Bader_charges_and_volumes_in_HSE06": "Pt +0.48 e and 18.6 Å³", "elastic_dipole_eV": {"HSE06": [4.5, 4.5, 15.1, 0.0, 0.0, 0.0], "DD-r²SCAN": [4.9, 4.9, 16.1, 0.0, 0.0, 0.0], "r²SCAN": [4.2, 4.2, 15.4, 0.0, 0.0, 0.0]}, "relaxation_volume_Å3": {"HSE06": 6.5, "DD-r²SCAN": 6.7, "r²SCAN": 6.5}, "relaxation_volume_with_the_Fermi_level_at_the_conduction_band_Å3": {"HSE06": 0.3, "DD-r²SCAN": 0.6, "r²SCAN": 0.7}, "slopes_of_the_formation_energy": {"meV_per_%_of_biaxial_strain": {"(0 0 1)": {"HSE06": -18, "DD-r²SCAN": -21, "r²SCAN": -11}}, "meV_per_%_of_strain_under_uniaxial_stress": {"[1 0 0], [1 1 0], [0 1 0]": {"HSE06": -6, "DD-r²SCAN": -7, "r²SCAN": -4}}}}], "levels": [{"transition": "(+1/0)", "above_the_valence_band_eV": {"HSE06": 1.03, "DD-r²SCAN": 1.17, "r²SCAN": 0.64}, "growth_of_its_distance_from_the_valence_band_meV_per_GPa": {"HSE06": 4, "DD-r²SCAN": 4, "r²SCAN": 2}, "growth_of_its_distance_from_the_conduction_band_meV_per_GPa": {"HSE06": 34, "DD-r²SCAN": 33, "r²SCAN": 33}}, {"transition": "(0/-1)", "above_the_valence_band_eV": {"HSE06": 2.4, "DD-r²SCAN": 2.65, "r²SCAN": 1.91}, "growth_of_its_distance_from_the_valence_band_meV_per_GPa": {"HSE06": 3, "DD-r²SCAN": 3, "r²SCAN": 2}, "growth_of_its_distance_from_the_conduction_band_meV_per_GPa": {"HSE06": 35, "DD-r²SCAN": 34, "r²SCAN": 34}}], "agreement_of_the_methods": "Each of the defect's volumes and slopes has 3 methods. Of the 14 that aren't close to zero, they agree on every sign, and their range is a median 7% of the largest size. They agree on the order of the charges' volumes.", "series_in_HSE06": {"hydrostatic_pressure": {"volume_change_%": [-1.5, 0.0, 1.5], "pressure_GPa": [3.09, 0.0, -2.88], "band_gap_eV": [3.341, 3.225, 3.11], "charge_+1": {"change_in_formation_energy_meV": [100, 0, -96], "the_same_at_the_conduction_band_meV": [216, 0, -211], "mean_distance_from_Pt_to_its_4_nearest_N_Å": [2.03, 2.038, 2.045]}, "charge_0": {"change_in_formation_energy_meV": [113, 0, -109], "mean_distance_from_Pt_to_its_4_nearest_N_Å": [2.087, 2.096, 2.104]}, "charge_-1": {"change_in_formation_energy_meV": [122, 0, -120], "mean_distance_from_Pt_to_its_4_nearest_N_Å": [2.146, 2.157, 2.167]}, "(+1/0)_above_the_valence_band_eV": [1.043, 1.03, 1.018], "(0/-1)_above_the_valence_band_eV": [2.41, 2.401, 2.39]}, "biaxial_strain_on_(0 0 1)": {"strain_%": [-2.0, -1.0, 0.0, 1.0, 2.0], "stress_GPa": [-9.77, -4.71, 0.0, 4.37, 8.4], "volume_change_per_unit_strain": 1.52, "band_gap_eV": [3.321, 3.282, 3.225, 3.094, 2.944], "rise_of_the_valence_top_beyond_its_mean_slope_meV": [15, 4, 0, 62, 137], "charge_+1": {"change_in_formation_energy_meV": [264, 161, 0, -138, -266], "the_same_at_the_conduction_band_meV": [360, 218, 0, -269, -547], "mean_distance_from_Pt_to_its_4_nearest_N_Å": [2.016, 2.023, 2.038, 2.047, 2.057]}, "charge_0": {"change_in_formation_energy_meV": [192, 99, 0, -102, -204], "mean_distance_from_Pt_to_its_4_nearest_N_Å": [2.076, 2.086, 2.096, 2.106, 2.116]}, "charge_-1": {"change_in_formation_energy_meV": [-7, 8, 0, -86, -195], "mean_distance_from_Pt_to_its_4_nearest_N_Å": [2.133, 2.144, 2.157, 2.169, 2.183]}, "(+1/0)_above_the_valence_band_eV": [0.958, 0.968, 1.03, 1.066, 1.092], "(0/-1)_above_the_valence_band_eV": [2.202, 2.31, 2.401, 2.417, 2.41]}, "uniaxial_stress_along_[1 0 0]_unless_another_is_named": {"strain_%": [-1.0, 0.0, 1.0], "stress_GPa": [-3.15, 0.0, 3.02], "volume_change_per_unit_strain": 0.52, "band_gap_eV": [3.206, 3.225, 3.166], "rise_of_the_valence_top_beyond_its_mean_slope_meV": [39, 0, 36], "charge_+1": {"direction": ["[1 1 0]", null, "[1 0 0]"], "change_in_formation_energy_meV": [89, 0, -47], "the_same_at_the_conduction_band_meV": [70, 0, -106], "mean_distance_from_Pt_to_its_4_nearest_N_Å": [2.033, 2.038, 2.04]}, "charge_0": {"change_in_formation_energy_meV": [33, 0, -36], "mean_distance_from_Pt_to_its_4_nearest_N_Å": [2.092, 2.096, 2.099]}, "charge_-1": {"change_in_formation_energy_meV": [-36, 0, -45], "mean_distance_from_Pt_to_its_4_nearest_N_Å": [2.152, 2.157, 2.161]}, "(+1/0)_above_the_valence_band_eV": [0.974, 1.03, 1.042], "(0/-1)_above_the_valence_band_eV": [2.332, 2.401, 2.392]}}, "run_times": ["HSE06 relaxation and search for lower states of the perfect supercell, in the DFT code (300 atoms): 44 s on one H100.", "HSE06 relaxation and search for lower states, in the DFT code, 3 runs (300 atoms): 1,793 to 2,840 s each on 32 vCPUs (AMD EPYC 9755).", "HSE06 relaxations and searches for lower states under strain of the perfect supercell, in the DFT code, 4 runs (300 atoms): 83 to 145 s each on one H200.", "HSE06 relaxations and searches for lower states under strain, in the DFT code, 3 runs (300 atoms): 351 to 514 s each on one H100.", "DD-r²SCAN relaxation and search for lower states of the perfect supercell, in the DFT code (300 atoms): 58 s on one H200.", "DD-r²SCAN relaxation and search for lower states, in the DFT code, 3 runs (300 atoms): 64 to 102 s each on one H100.", "r²SCAN relaxation and search for lower states of the perfect supercell, in the DFT code (300 atoms): 103 s on 32 vCPUs (AMD EPYC).", "r²SCAN relaxation and search for lower states, in the DFT code, 3 runs (300 atoms): 375 to 605 s each on 32 vCPUs (Intel Xeon)."]}